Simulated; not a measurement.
{"series": "Interstitial S at the 1/2⟨110⟩ edge dislocation in fcc elements", "what_changes": "the host", "about": "These values are gathered from the members' own records, and the series may have further members that aren't given here. A pair of members is compared in the methods that have both. The methods disagree on it if two put it in opposite orders, each by more than any stated margin, and it's otherwise too close to tell if one is within that margin. Signs are counted likewise. A percentage is null where the mean size is within the margin. Agreement between methods doesn't show that they're right.", "quantities": [{"quantity": "the binding energy at the best place found, in eV (positive for attraction)", "methods_and_checks": ["Plane-wave PAW DFT, on periodic arrays of dislocations 1 to 4 nm apart. PBEsol relaxed the structures, or RPBE those of Fe, Co and Ni, and the other methods are single points. This kind of calculation narrowly missed its check against measurements. r²SCAN gave 9 of 13 bindings within a factor of 1.5 (median error 18%), while H in Al, N in Fe, O in Ta and Ag in Al were 36 to 70% too weak. Differences between like cases had 13 of 16 signs right, but a median error of 53%, where 50% was allowed. That covers only the hosts Al, Fe, Ni, Cu, Ag, Ta and W."], "members": [{"member": "Al"}, {"member": "Ni"}, {"member": "Cu"}, {"member": "Rh", "RPBE": 2.0}, {"member": "Pd"}, {"member": "Ag"}, {"member": "Ir"}, {"member": "Pt"}, {"member": "Au"}]}]}